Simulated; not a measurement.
{"series": "Grain boundaries in NiSi2 (fluorite): symmetric tilt about [-111]", "what_changes": "the tilt angle, which is 0° on (110)", "about": "These values are gathered from the members' own records, and the series may have further members that aren't given here. A pair of members is compared in the methods that have both. The methods disagree on it if two put it in opposite orders, each by more than any stated margin, and it's otherwise too close to tell if one is within that margin. Signs are counted likewise. A percentage is null where the mean size is within the margin. Agreement between methods doesn't show that they're right.", "quantities": [{"quantity": "the boundary's energy, in J/m²", "methods_and_checks": ["DFT at 0 K in the DFT code, on the lowest form that a search with potentials found, but for any that was set aside. r²SCAN relaxed it, and PBEsol and RPBE are single points, scaled to their own bulk volumes. The boundary has the crystal's own composition. The parted faces keep the boundary's repeat, with no larger reconstruction, and may keep part of the boundary. A larger repeat or a further search may find a weaker cut. Our energies of conducting compounds' boundaries have no lab check, as we found no usable measurement."], "members": [{"member": "27.8°, Σ13 (431)[-111] symmetric tilt boundary", "r²SCAN": 0.985, "PBEsol": 1.004, "RPBE": 0.85}, {"member": "38.2°, Σ7 (321)[-111] symmetric tilt boundary", "r²SCAN": 0.98, "PBEsol": 0.964, "RPBE": 0.845}, {"member": "60.0°, Σ3 (112)[1-10] symmetric tilt boundary", "r²SCAN": 0.637, "PBEsol": 0.587, "RPBE": 0.526}], "agreement": {"margin": 0.02, "all methods": {"on_each_member's_sign": {"agree": 3, "disagree": 0}, "on_each_pair's_order": {"agree": 2, "disagree": 0, "too_close_to_tell": 1}}, "PBEsol against r²SCAN": {"on_each_member's_sign": {"agree": 3, "disagree": 0}, "on_each_pair's_order": {"agree": 2, "disagree": 0, "too_close_to_tell": 1}, "mean_difference": -0.0157, "mean_absolute_difference_as_percent_of_the_mean_size": 3.3, "mean_absolute_difference_in_changes_between_members_as_percent_of_their_mean_size": 19.8}, "RPBE against r²SCAN": {"on_each_member's_sign": {"agree": 3, "disagree": 0}, "on_each_pair's_order": {"agree": 2, "disagree": 0, "too_close_to_tell": 1}, "mean_difference": -0.127, "mean_absolute_difference_as_percent_of_the_mean_size": 14.6, "mean_absolute_difference_in_changes_between_members_as_percent_of_their_mean_size": 6.9}}}, {"quantity": "the work of separation, in J/m²", "methods_and_checks": ["DFT at 0 K in the DFT code, on the lowest form that a search with potentials found, but for any that was set aside. r²SCAN relaxed it, and PBEsol and RPBE are single points, scaled to their own bulk volumes. The boundary has the crystal's own composition. The parted faces keep the boundary's repeat, with no larger reconstruction, and may keep part of the boundary. A larger repeat or a further search may find a weaker cut. Our energies of conducting compounds' boundaries have no lab check, as we found no usable measurement."], "members": [{"member": "27.8°, Σ13 (431)[-111] symmetric tilt boundary", "r²SCAN": 1.72, "PBEsol": 1.94, "RPBE": 1.29}, {"member": "38.2°, Σ7 (321)[-111] symmetric tilt boundary", "r²SCAN": 1.78, "PBEsol": 2.02, "RPBE": 1.32}, {"member": "60.0°, Σ3 (112)[1-10] symmetric tilt boundary", "r²SCAN": 2.19, "PBEsol": 2.47, "RPBE": 1.7}], "agreement": {"margin": 0.04, "all methods": {"on_each_member's_sign": {"agree": 3, "disagree": 0}, "on_each_pair's_order": {"agree": 2, "disagree": 0, "too_close_to_tell": 1}}, "PBEsol against r²SCAN": {"on_each_member's_sign": {"agree": 3, "disagree": 0}, "on_each_pair's_order": {"agree": 3, "disagree": 0}, "mean_difference": 0.247, "mean_absolute_difference_as_percent_of_the_mean_size": 13.0, "mean_absolute_difference_in_changes_between_members_as_percent_of_their_mean_size": 12.8}, "RPBE against r²SCAN": {"on_each_member's_sign": {"agree": 3, "disagree": 0}, "on_each_pair's_order": {"agree": 2, "disagree": 0, "too_close_to_tell": 1}, "mean_difference": -0.46, "mean_absolute_difference_as_percent_of_the_mean_size": 24.3, "mean_absolute_difference_in_changes_between_members_as_percent_of_their_mean_size": 12.8}}}, {"quantity": "the excess volume, in Å³/Å²", "methods_and_checks": ["DFT at 0 K in the DFT code, on the lowest form that a search with potentials found, but for any that was set aside. r²SCAN relaxed it, and PBEsol and RPBE are single points, scaled to their own bulk volumes. The boundary has the crystal's own composition. The parted faces keep the boundary's repeat, with no larger reconstruction, and may keep part of the boundary. A larger repeat or a further search may find a weaker cut. Our energies of conducting compounds' boundaries have no lab check, as we found no usable measurement."], "members": [{"member": "27.8°, Σ13 (431)[-111] symmetric tilt boundary", "r²SCAN": 0.37}, {"member": "38.2°, Σ7 (321)[-111] symmetric tilt boundary", "r²SCAN": 0.4}, {"member": "60.0°, Σ3 (112)[1-10] symmetric tilt boundary", "r²SCAN": 0.15}]}]}